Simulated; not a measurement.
{"title": "Ordered monolayers of R–PO(OH)₂ (R = octyl) on bare Pd(111)", "method": "Plane-wave PAW DFT in VASP 6.6.1, at 0 K with no vibrations. rev-vdW-DF2 relaxed the structures, and r²SCAN+rVV10, optB88-vdW and BEEF-vdW are single points on those. The three vdW-DFs use VASP's recommended PAW datasets at 500 eV, and r²SCAN+rVV10 harder ones at 600 eV. The single points have real-space projectors, a dipole correction and on a metal a finer mesh of k-points than the relaxations. Smearing is Gaussian, of 0.15 eV on a metal and otherwise 0.03, and energies are extrapolated to none. At each density, rigid molecules with extended chains were packed from random starts, the learned potential PET-MAD-S with D3 relaxed and varied the best of those, and DFT relaxed the lowest few. The free molecule is the lowest of up to four conformers, with its chain extended. A second search on the potential began from the lowest arrangements of the heads and their protons that it had found with ethyl tails.", "known_errors": "This kind of calculation missed our marks against measured monolayers, each of which was compared at its measured density, or else at the one with the lowest energy per molecule. For 33 layers the change of work function was off by 0.5 to 0.6 eV (69 to 87%, by the functional), mostly too negative, which is about as poor as guessing one value. Only 8 of those were measured from a clean face, and there rev-vdW-DF2 was off by 0.4 eV (56%). The tilts of 22 were off by 23° (109%), mostly too large. The thicknesses of 13 were off by 18%, and the densities of 18 by 19%, both mostly too small. The energies are unchecked. A second, harder search of 55 random layers found a packing over 0.1 eV lower for 3 of them, by up to 0.3 eV (16%). It moved their changes of work function, which depend strongly on the packing, by about 0.14 eV (12%) on average, and by up to 1.6 eV. Finer k-points moved 16 layers' energies by at most 0.02 eV (0.3% on average). The layer is a perfect crystal with at most three molecules in its cell, on a flat face. So small a cell can space the heads unevenly, which overstates a layer's crowding. A real layer has disordered chains, domains and pinholes, and may rebuild the face, as thiolates do on Cu, Ag and Au by binding adatoms. The search started from the stated form of the head, with acidic protons free to move, so another form may be lower. No barrier to forming the layer, or to its falling apart, was calculated. The energies leave out the entropy that a gas loses on binding, and any solvent, so they don't by themselves say which density forms. ", "face": {"name": "bare Pd(111)", "made": "The slab was cut from the bulk crystal, with 4 atomic layers. The lowest 2 are held at the bulk's places. It keeps the lattice constants of r²SCAN+rVV10, and was relaxed again in each layer's own cell.", "caveat": "r²SCAN+rVV10 makes this slab magnetic, which is probably an artefact of the functional, and an adsorbate that quenches its moments pays for that. The values here are with no spin."}, "molecule": {"formula": "C₈H₁₉O₃P", "smiles": "OP(=O)(O)CCCCCCCC", "R": "octyl"}, "equation": "R–PO(OH)₂ → RPO₃H* + ½ H₂", "notation": "* marks what is on the face, and a negative energy is downhill from the clean face and the gas. A tilt is from the face's normal, and the thickness runs from the clean face's highest atom to each molecule's highest, both other than H, and is averaged over the cell's molecules. The change of work function is that of the vacuum level over the face, against that under the slab.", "layers": [{"molecules_per_nm²": 5.09, "area_per_molecule_Å²": 19.7, "molecules_in_the_cell": 1, "k_points": "10×10", "energy_of_the_equation_per_molecule_eV": {"rev-vdW-DF2": -1.42, "r²SCAN+rVV10": -1.7, "optB88-vdW": -1.82, "BEEF-vdW": -0.59}, "energy_per_area_in_rev-vdW-DF2_eV_per_nm²": -7.2, "change_of_work_function_eV": {"rev-vdW-DF2": -1.66, "r²SCAN+rVV10": -1.53, "optB88-vdW": -1.62, "BEEF-vdW": -1.41}, "work_function_of_the_clean_slab_eV": {"rev-vdW-DF2": 5.6, "r²SCAN+rVV10": 5.34, "optB88-vdW": 5.59, "BEEF-vdW": 5.48}, "tilt_of_each_tail_degrees": [32], "thickness_Å": 11.8, "gauche_bonds_within_the_cell's_tails": 0, "each_molecule's_bonds_to_the_face_Å": ["O–Pd 2.10, O–Pd 2.18"], "packings_relaxed_with_the_potential": 198, "DFT's_other_packings_above_it_eV_per_molecule": [0.03, 0.07]}, {"molecules_per_nm²": 4.36, "area_per_molecule_Å²": 22.9, "molecules_in_the_cell": 2, "k_points": "4×9", "energy_of_the_equation_per_molecule_eV": {"rev-vdW-DF2": -1.55, "r²SCAN+rVV10": -1.79, "optB88-vdW": -1.93, "BEEF-vdW": -0.92}, "energy_per_area_in_rev-vdW-DF2_eV_per_nm²": -6.7, "change_of_work_function_eV": {"rev-vdW-DF2": -1.35, "r²SCAN+rVV10": -1.22, "optB88-vdW": -1.32, "BEEF-vdW": -1.11}, "work_function_of_the_clean_slab_eV": {"rev-vdW-DF2": 5.56, "r²SCAN+rVV10": 5.34, "optB88-vdW": 5.58, "BEEF-vdW": 5.47}, "tilt_of_each_tail_degrees": [43, 29], "thickness_Å": 11.3, "gauche_bonds_within_the_cell's_tails": 0, "each_molecule's_bonds_to_the_face_Å": ["O–Pd 2.21, O–Pd 2.23", "O–Pd 2.10, O–Pd 2.22, O–Pd 2.44"], "packings_relaxed_with_the_potential": 240, "DFT's_other_packings_above_it_eV_per_molecule": [0.0, 0.03, 0.07]}, {"molecules_per_nm²": 3.81, "area_per_molecule_Å²": 26.2, "molecules_in_the_cell": 1, "k_points": "8×9", "energy_of_the_equation_per_molecule_eV": {"rev-vdW-DF2": -1.63, "r²SCAN+rVV10": -1.88, "optB88-vdW": -2.02, "BEEF-vdW": -0.96}, "energy_per_area_in_rev-vdW-DF2_eV_per_nm²": -6.2, "change_of_work_function_eV": {"rev-vdW-DF2": -1.2, "r²SCAN+rVV10": -1.09, "optB88-vdW": -1.16, "BEEF-vdW": -0.97}, "work_function_of_the_clean_slab_eV": {"rev-vdW-DF2": 5.6, "r²SCAN+rVV10": 5.33, "optB88-vdW": 5.58, "BEEF-vdW": 5.46}, "tilt_of_each_tail_degrees": [51], "thickness_Å": 9.6, "gauche_bonds_within_the_cell's_tails": 0, "each_molecule's_bonds_to_the_face_Å": ["O–Pd 2.11, O–Pd 2.17"], "packings_relaxed_with_the_potential": 240, "DFT's_other_packings_above_it_eV_per_molecule": [0.0, 0.14], "doubts": ["Some of these results are doubtful; see the notes after them."], "notes_on_the_results": {"doubts": ["A run with spin in rev-vdW-DF2, on the relaxations' k-points, kept 0.3 μB a cell, which the values leave out."]}}], "between_the_densities": {"molecules_per_nm²_with_the_lowest_energy_per_molecule": {"rev-vdW-DF2": 3.81, "r²SCAN+rVV10": 3.81, "optB88-vdW": 3.81, "BEEF-vdW": 3.81}, "one_density_is_within_0.05_eV_of_the_lowest_in_every_method": true, "energy_of_each_added_molecule_eV": {"from 3.81 to 4.36 per nm²": {"rev-vdW-DF2": -1.0, "r²SCAN+rVV10": -1.2, "optB88-vdW": -1.3, "BEEF-vdW": -0.7}, "from 4.36 to 5.09 per nm²": {"rev-vdW-DF2": -0.6, "r²SCAN+rVV10": -1.2, "optB88-vdW": -1.2, "BEEF-vdW": 1.4}}, "note": "An added molecule's energy is a small difference between two layers, which magnifies their errors several times."}, "structure_of_one_layer": {"molecules_per_nm²": 5.09, "cell_Å": [[-4.126, 2.382, 0.0], [-0.0, -4.765, 0.0], [0.0, 0.0, 42.0]], "atoms_Å": ["Pd -1.38 -0.79 1.00 held", "Pd 0.00 -1.59 3.25 held", "Pd -2.76 -0.00 5.49", "Pd -1.39 -0.80 7.75", "Pd -2.75 -3.18 1.00 held", "Pd -1.38 -3.97 3.25 held", "Pd -4.13 -2.38 5.51", "Pd -2.77 1.59 7.79", "Pd 0.00 -3.18 1.00 held", "Pd -2.75 -1.59 3.25 held", "Pd -1.39 -2.39 5.50", "Pd -4.15 -0.81 7.77", "O -2.76 1.50 9.96", "P -3.08 0.11 10.53", "O -4.23 -0.63 9.86", "O -1.78 -0.82 10.47", "C -3.49 0.31 12.28", "C -3.77 -1.00 13.01", "C -4.31 -0.77 14.42", "C -4.61 -2.05 15.19", "C -5.16 -1.78 16.59", "C -5.45 -3.05 17.40", "C -6.00 -2.76 18.80", "C -6.25 -4.02 19.62", "H -2.03 -1.80 10.35", "H -4.38 0.96 12.29", "H -2.67 0.87 12.76", "H -2.85 -1.61 13.05", "H -4.50 -1.59 12.42", "H -5.24 -0.16 14.36", "H -3.60 -0.15 14.99", "H -3.68 -2.65 15.27", "H -5.32 -2.67 14.62", "H -4.44 -1.15 17.15", "H -6.09 -1.19 16.51", "H -6.16 -3.69 16.84", "H -4.52 -3.64 17.49", "H -6.94 -2.19 18.70", "H -5.30 -2.09 19.33", "H -6.66 -3.77 20.62", "H -5.31 -4.58 19.78", "H -6.96 -4.69 19.12"]}, "run_times": ["rev-vdW-DF2 relaxation of a molecule in VASP, with the learned potential PET-MAD-S choosing the steps, 4 runs (31 atoms): 406 to 775 s each on 32 vCPUs (AMD EPYC).", "single points of a molecule in VASP, in rev-vdW-DF2, optB88-vdW, BEEF-vdW (31 atoms): 419 s on 32 vCPUs (AMD EPYC).", "single points of a molecule in VASP, in r²SCAN+rVV10 (31 atoms): 472 s on 32 vCPUs (AMD EPYC).", "rev-vdW-DF2 relaxation of a molecule in VASP, with the learned potential PET-MAD-S choosing the steps (2 atoms): 160 s on 8 vCPUs (AMD EPYC).", "single points of a molecule in VASP, in rev-vdW-DF2, optB88-vdW, BEEF-vdW (2 atoms): 206 s on 8 vCPUs (AMD EPYC).", "single points of a molecule in VASP, in r²SCAN+rVV10 (2 atoms): 183 s on 8 vCPUs (AMD EPYC).", "search over packings with the learned potential PET-MAD-S and D3, 12 runs (24 to 46 atoms): 130 to 275 s each on 16 vCPUs (AMD EPYC, Intel Xeon).", "rev-vdW-DF2 relaxation in VASP, with the learned potential PET-MAD-S choosing the steps, 14 runs (12 to 46 atoms): 440 to 2,546 s each on 16 vCPUs (AMD EPYC, Intel Xeon).", "single points in VASP, in rev-vdW-DF2, optB88-vdW, BEEF-vdW, 5 runs (12 to 46 atoms): 1,532 to 2,934 s each on 16 vCPUs (AMD EPYC, Intel Xeon).", "single points in VASP, in r²SCAN+rVV10, 6 runs (12 to 88 atoms): 2,247 to 8,063 s each on 32 vCPUs (AMD EPYC, Intel Xeon).", "single points in VASP, in rev-vdW-DF2, with spin, 2 runs (42 to 46 atoms): 1,161 to 2,044 s each on 16 vCPUs (AMD EPYC).", "search over packings with the learned potential PET-MAD-S and D3, 6 runs (52 to 88 atoms): 272 to 860 s each on 32 vCPUs (AMD EPYC, Intel Xeon).", "rev-vdW-DF2 relaxation in VASP, with the learned potential PET-MAD-S choosing the steps, 4 runs (88 atoms): 2,486 to 2,973 s each on 32 vCPUs (AMD EPYC).", "single points in VASP, in rev-vdW-DF2, optB88-vdW, BEEF-vdW (88 atoms): 3,181 s on 32 vCPUs (AMD EPYC).", "single points in VASP, in rev-vdW-DF2, with spin (88 atoms): 4,280 s on 32 vCPUs (AMD EPYC)."]}